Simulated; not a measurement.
{"series": "Clusters of 3 atoms on Si(100)-(2×1), with one H on each dimer atom", "what_changes": "the metal", "about": "These values are gathered from the members' own records, and the series may have further members that aren't given here. A pair of members is compared in the methods that have both. The methods disagree on it if two put it in opposite orders, each by more than any stated margin, and it's otherwise too close to tell if one is within that margin. Signs are counted likewise. A percentage is null where the mean size is within the margin. Agreement between methods doesn't show that they're right.", "quantities": [{"quantity": "heaped less flat, for the whole cluster (positive if flat is lower), in eV", "methods_and_checks": ["Slab DFT in our DFT code, on the lowest flat and heaped clusters that a search with learned potentials and DFT found. Each semilocal method relaxed those, and any hybrid's or VASP's values are single points. A positive binding is a gain. One that breaks or much stretches a bond of the slab counts as reacted, and is used only where no other was found, or where most clusters react. A cluster is heaped if an atom sits on top of others, or stands over 1.2 Å above one and clearly further from the slab, so an upright one counts. Any other is called flat, and can be tilted, puckered or even three-dimensional. Either may be a saddle. This method missed our own marks against measurements. In r²SCAN+rVV10, dimers' binding on metals had a median error of 47% (0.09 eV; always guessing the measured median gives 34%), too strong in 6 of 14, with the right sign in 10 of 11 changes over 0.1 eV. Lone atoms' binding, nearly all on metals, had a median error of 26% (0.53 eV; always guessing the measured median gives 15%), too strong in 21 of 26, with the right sign in 48 of 62 changes over 0.1 eV. Whether the flat cluster of six is the lower gave the observed wetting in 50 of 59 pairs, and wrongly said 'wets' in 9 and 'does not wet' in 0, while guessing that metals alone are wetted gets 50. No nitride, silica or passivated face was among these. The search can miss a form's lowest cluster, and the slab, its mesh or a sheet's cell can be too small. A search of twice the effort from another seed, on 25 random pairs whose surface mostly stays intact, ended over 0.1 eV lower for 8 of 129 structures and as much higher for 1 (by at most 1.2 eV, or 11% of that one's binding against free atoms). It found 6 forms that the first hadn't, and missed 3. With a denser mesh (and a metal one layer thicker) or a wider sheet, the binding per atom of 12 clusters of four against free atoms moved by at most 0.09 eV (2%). Heaped less flat moved by at most 0.11 eV (10% of its mean size), but for one case whose new search missed the lowest heap, by 2.0 eV."], "members": [{"member": "Ag", "note": "Its flat form's atoms differ in height by 1.1 Å, so that form isn't a level layer.", "r²SCAN+rVV10": 0.06, "PBEsol": 0.29, "rev-vdW-DF2": -0.08}, {"member": "Bi", "note": "A reacted structure lies 0.6 eV lower in r²SCAN+rVV10. Its own record lists doubts.", "r²SCAN+rVV10": -0.09, "PBEsol": -0.07, "rev-vdW-DF2": -0.04}, {"member": "Cu", "note": "Its flat form's atoms differ in height by 1.3 Å, so that form isn't a level layer. A reacted structure lies 0.6 eV lower in r²SCAN+rVV10. Its own record lists doubts.", "r²SCAN+rVV10": 0.56, "PBEsol": 0.58, "rev-vdW-DF2": 0.44}, {"member": "In", "note": "Its flat form's atoms differ in height by 1.9 Å, so that form isn't a level layer. A reacted structure lies 0.3 eV lower in r²SCAN+rVV10. Its own record lists doubts.", "r²SCAN+rVV10": 0.62, "PBEsol": 0.85, "rev-vdW-DF2": 0.59}, {"member": "Mg", "note": "Its own record lists doubts.", "r²SCAN+rVV10": 0.0, "PBEsol": 0.22, "rev-vdW-DF2": -0.05}, {"member": "Sb", "note": "Its flat form's atoms differ in height by 1.7 Å, so that form isn't a level layer. A reacted structure lies 0.9 eV lower in r²SCAN+rVV10. Its own record lists doubts.", "r²SCAN+rVV10": -0.06, "PBEsol": -0.11, "rev-vdW-DF2": -0.05}, {"member": "Sn", "note": "A reacted structure lies 1.1 eV lower in r²SCAN+rVV10. Its own record lists doubts.", "r²SCAN+rVV10": -0.42, "PBEsol": -0.74, "rev-vdW-DF2": -0.5}, {"member": "Zn", "note": "Its own record lists doubts.", "r²SCAN+rVV10": -0.08, "PBEsol": 0.13, "rev-vdW-DF2": -0.19}], "agreement": {"margin": 0.05, "all methods": {"on_each_member's_sign": {"agree": 3, "disagree": 2, "too_close_to_tell": 3}, "on_each_pair's_order": {"agree": 20, "disagree": 2, "too_close_to_tell": 6}}, "PBEsol against r²SCAN+rVV10": {"on_each_member's_sign": {"agree": 6, "disagree": 1, "too_close_to_tell": 1}, "on_each_pair's_order": {"agree": 25, "disagree": 0, "too_close_to_tell": 3}, "mean_difference": 0.07, "mean_absolute_difference_as_percent_of_the_mean_size": 68.8, "mean_absolute_difference_in_changes_between_members_as_percent_of_their_mean_size": 54.9}, "rev-vdW-DF2 against r²SCAN+rVV10": {"on_each_member's_sign": {"agree": 4, "disagree": 1, "too_close_to_tell": 3}, "on_each_pair's_order": {"agree": 20, "disagree": 0, "too_close_to_tell": 8}, "mean_difference": -0.0588, "mean_absolute_difference_as_percent_of_the_mean_size": 31.2, "mean_absolute_difference_in_changes_between_members_as_percent_of_their_mean_size": 20.4}}}, {"quantity": "binding per atom, against lone adatoms, in eV", "methods_and_checks": ["Slab DFT in our DFT code, on the lowest flat and heaped clusters that a search with learned potentials and DFT found. Each semilocal method relaxed those, and any hybrid's or VASP's values are single points. A positive binding is a gain. One that breaks or much stretches a bond of the slab counts as reacted, and is used only where no other was found, or where most clusters react. A cluster is heaped if an atom sits on top of others, or stands over 1.2 Å above one and clearly further from the slab, so an upright one counts. Any other is called flat, and can be tilted, puckered or even three-dimensional. Either may be a saddle. This method missed our own marks against measurements. In r²SCAN+rVV10, dimers' binding on metals had a median error of 47% (0.09 eV; always guessing the measured median gives 34%), too strong in 6 of 14, with the right sign in 10 of 11 changes over 0.1 eV. Lone atoms' binding, nearly all on metals, had a median error of 26% (0.53 eV; always guessing the measured median gives 15%), too strong in 21 of 26, with the right sign in 48 of 62 changes over 0.1 eV. Whether the flat cluster of six is the lower gave the observed wetting in 50 of 59 pairs, and wrongly said 'wets' in 9 and 'does not wet' in 0, while guessing that metals alone are wetted gets 50. No nitride, silica or passivated face was among these. The search can miss a form's lowest cluster, and the slab, its mesh or a sheet's cell can be too small. A search of twice the effort from another seed, on 25 random pairs whose surface mostly stays intact, ended over 0.1 eV lower for 8 of 129 structures and as much higher for 1 (by at most 1.2 eV, or 11% of that one's binding against free atoms). It found 6 forms that the first hadn't, and missed 3. With a denser mesh (and a metal one layer thicker) or a wider sheet, the binding per atom of 12 clusters of four against free atoms moved by at most 0.09 eV (2%). Heaped less flat moved by at most 0.11 eV (10% of its mean size), but for one case whose new search missed the lowest heap, by 2.0 eV."], "members": [{"member": "Ag", "note": "Its flat form's atoms differ in height by 1.1 Å, so that form isn't a level layer.", "r²SCAN+rVV10": 0.45, "PBEsol": 0.32, "rev-vdW-DF2": 0.42}, {"member": "Al", "note": "In rev-vdW-DF2 its lone adatom is another, from a wider search. In PBEsol a structure is from another search. The surface reacts, and a lower structure may well have been missed.", "r²SCAN+rVV10": 1.1, "PBEsol": 0.81, "rev-vdW-DF2": 1.01}, {"member": "Au", "note": "The surface reacts, and a lower structure may well have been missed.", "r²SCAN+rVV10": 0.46, "PBEsol": 0.61, "rev-vdW-DF2": 0.41}, {"member": "Bi", "note": "A reacted structure lies 0.6 eV lower in r²SCAN+rVV10. Its own record lists doubts.", "r²SCAN+rVV10": 1.37, "PBEsol": 1.55, "rev-vdW-DF2": 1.6}, {"member": "Co", "note": "The surface reacts, and a lower structure may well have been missed.", "r²SCAN+rVV10": 0.2, "PBEsol": 0.08, "rev-vdW-DF2": 0.19}, {"member": "Cu", "note": "In r²SCAN+rVV10 the lone adatom has sunk into the surface, while 2 of the 3 atoms of the cluster that the energies use lie over 1.5 Å higher. So its bindings against lone adatoms include the cost of bringing those up, and don't say how atoms bind when they meet on top of the surface. Its flat form's atoms differ in height by 1.3 Å, so that form isn't a level layer. A reacted structure lies 0.6 eV lower in r²SCAN+rVV10. Its own record lists doubts.", "r²SCAN+rVV10": 0.41, "PBEsol": 0.29, "rev-vdW-DF2": 0.44}, {"member": "Fe", "note": "The surface reacts, and a lower structure may well have been missed.", "r²SCAN+rVV10": 0.1, "PBEsol": 0.13, "rev-vdW-DF2": 0.24}, {"member": "In", "note": "Its flat form's atoms differ in height by 1.9 Å, so that form isn't a level layer. A reacted structure lies 0.3 eV lower in r²SCAN+rVV10. Its own record lists doubts.", "r²SCAN+rVV10": 0.42, "PBEsol": 0.23, "rev-vdW-DF2": 0.33}, {"member": "Ir", "note": "The surface reacts, and a lower structure may well have been missed.", "r²SCAN+rVV10": 0.77, "PBEsol": 0.71, "rev-vdW-DF2": 0.79}, {"member": "Mg", "note": "Its own record lists doubts.", "r²SCAN+rVV10": 0.25, "PBEsol": 0.23, "rev-vdW-DF2": 0.15}, {"member": "Mn", "note": "In r²SCAN+rVV10 the lone adatom has sunk into the surface, while 3 of the 3 atoms of the cluster that the energies use lie over 1.5 Å higher. So its bindings against lone adatoms include the cost of bringing those up, and don't say how atoms bind when they meet on top of the surface. The surface reacts, and a lower structure may well have been missed.", "r²SCAN+rVV10": 0.47, "PBEsol": 0.15, "rev-vdW-DF2": 0.37}, {"member": "Mo", "note": "In r²SCAN+rVV10 the lone adatom has sunk into the surface, while 2 of the 3 atoms of the cluster that the energies use lie over 1.5 Å higher. So its bindings against lone adatoms include the cost of bringing those up, and don't say how atoms bind when they meet on top of the surface. The surface reacts, and a lower structure may well have been missed.", "r²SCAN+rVV10": 0.34, "PBEsol": 0.32, "rev-vdW-DF2": 0.51}, {"member": "Nb", "note": "In r²SCAN+rVV10 the lone adatom has sunk into the surface, while 2 of the 3 atoms of the cluster that the energies use lie over 1.5 Å higher. So its bindings against lone adatoms include the cost of bringing those up, and don't say how atoms bind when they meet on top of the surface. The surface reacts, and a lower structure may well have been missed.", "r²SCAN+rVV10": 1.21, "PBEsol": 1.04, "rev-vdW-DF2": 1.24}, {"member": "Ni", "note": "The surface reacts, and a lower structure may well have been missed.", "r²SCAN+rVV10": -0.13, "PBEsol": -0.07, "rev-vdW-DF2": -0.1}, {"member": "Pd", "note": "The surface reacts, and a lower structure may well have been missed.", "r²SCAN+rVV10": 0.02, "PBEsol": 0.0, "rev-vdW-DF2": 0.08}, {"member": "Pt", "note": "The surface reacts, and a lower structure may well have been missed.", "r²SCAN+rVV10": 0.33, "PBEsol": 0.27, "rev-vdW-DF2": 0.47}, {"member": "Re", "note": "The surface reacts, and a lower structure may well have been missed.", "r²SCAN+rVV10": 0.57, "PBEsol": 0.59, "rev-vdW-DF2": 0.72}, {"member": "Rh", "note": "In rev-vdW-DF2 its lone adatom is another, from a wider search. The surface reacts, and a lower structure may well have been missed.", "r²SCAN+rVV10": 0.58, "PBEsol": 0.39, "rev-vdW-DF2": 0.58}, {"member": "Ru", "note": "The cluster that the energies use lies wholly beneath the slab's top layer, so they say nothing of how the metal binds to this surface or wets it. The surface reacts, and a lower structure may well have been missed.", "r²SCAN+rVV10": 0.4, "PBEsol": 0.56, "rev-vdW-DF2": 0.62}, {"member": "Sb", "note": "Its flat form's atoms differ in height by 1.7 Å, so that form isn't a level layer. A reacted structure lies 0.9 eV lower in r²SCAN+rVV10. Its own record lists doubts.", "r²SCAN+rVV10": 1.65, "PBEsol": 1.31, "rev-vdW-DF2": 1.55}, {"member": "Sn", "note": "A reacted structure lies 1.1 eV lower in r²SCAN+rVV10. Its own record lists doubts.", "r²SCAN+rVV10": 1.1, "PBEsol": 0.76, "rev-vdW-DF2": 1.04}, {"member": "Ta", "note": "In r²SCAN+rVV10 the lone adatom has sunk into the surface, while 2 of the 3 atoms of the cluster that the energies use lie over 1.5 Å higher. So its bindings against lone adatoms include the cost of bringing those up, and don't say how atoms bind when they meet on top of the surface. The surface reacts, and a lower structure may well have been missed.", "r²SCAN+rVV10": 1.29, "PBEsol": 1.08, "rev-vdW-DF2": 1.33}, {"member": "Ti", "note": "The surface reacts, and a lower structure may well have been missed.", "r²SCAN+rVV10": 0.99, "PBEsol": 1.01, "rev-vdW-DF2": 1.05}, {"member": "W", "note": "In r²SCAN+rVV10 the lone adatom has sunk into the surface, while 2 of the 3 atoms of the cluster that the energies use lie over 1.5 Å higher. So its bindings against lone adatoms include the cost of bringing those up, and don't say how atoms bind when they meet on top of the surface. The surface reacts, and a lower structure may well have been missed.", "r²SCAN+rVV10": 0.84, "PBEsol": 0.75, "rev-vdW-DF2": 0.99}, {"member": "Zn", "note": "Its own record lists doubts.", "r²SCAN+rVV10": 0.19, "PBEsol": 0.19, "rev-vdW-DF2": 0.1}], "agreement": {"margin": 0.04, "all methods": {"on_each_member's_sign": {"agree": 24, "disagree": 0, "too_close_to_tell": 1}, "on_each_pair's_order": {"agree": 247, "disagree": 24, "too_close_to_tell": 29}}, "PBEsol against r²SCAN+rVV10": {"on_each_member's_sign": {"agree": 24, "disagree": 0, "too_close_to_tell": 1}, "on_each_pair's_order": {"agree": 257, "disagree": 14, "too_close_to_tell": 29}, "mean_difference": -0.0828, "mean_absolute_difference_as_percent_of_the_mean_size": 21.2, "mean_absolute_difference_in_changes_between_members_as_percent_of_their_mean_size": 32.9}, "rev-vdW-DF2 against r²SCAN+rVV10": {"on_each_member's_sign": {"agree": 24, "disagree": 0, "too_close_to_tell": 1}, "on_each_pair's_order": {"agree": 261, "disagree": 17, "too_close_to_tell": 22}, "mean_difference": 0.03, "mean_absolute_difference_as_percent_of_the_mean_size": 14.0, "mean_absolute_difference_in_changes_between_members_as_percent_of_their_mean_size": 23.0}}}, {"quantity": "energy per atom over the bulk metal, in eV", "methods_and_checks": ["Slab DFT in our DFT code, on the lowest flat and heaped clusters that a search with learned potentials and DFT found. Each semilocal method relaxed those, and any hybrid's or VASP's values are single points. A positive binding is a gain. One that breaks or much stretches a bond of the slab counts as reacted, and is used only where no other was found, or where most clusters react. A cluster is heaped if an atom sits on top of others, or stands over 1.2 Å above one and clearly further from the slab, so an upright one counts. Any other is called flat, and can be tilted, puckered or even three-dimensional. Either may be a saddle. This method missed our own marks against measurements. In r²SCAN+rVV10, dimers' binding on metals had a median error of 47% (0.09 eV; always guessing the measured median gives 34%), too strong in 6 of 14, with the right sign in 10 of 11 changes over 0.1 eV. Lone atoms' binding, nearly all on metals, had a median error of 26% (0.53 eV; always guessing the measured median gives 15%), too strong in 21 of 26, with the right sign in 48 of 62 changes over 0.1 eV. Whether the flat cluster of six is the lower gave the observed wetting in 50 of 59 pairs, and wrongly said 'wets' in 9 and 'does not wet' in 0, while guessing that metals alone are wetted gets 50. No nitride, silica or passivated face was among these. The search can miss a form's lowest cluster, and the slab, its mesh or a sheet's cell can be too small. A search of twice the effort from another seed, on 25 random pairs whose surface mostly stays intact, ended over 0.1 eV lower for 8 of 129 structures and as much higher for 1 (by at most 1.2 eV, or 11% of that one's binding against free atoms). It found 6 forms that the first hadn't, and missed 3. With a denser mesh (and a metal one layer thicker) or a wider sheet, the binding per atom of 12 clusters of four against free atoms moved by at most 0.09 eV (2%). Heaped less flat moved by at most 0.11 eV (10% of its mean size), but for one case whose new search missed the lowest heap, by 2.0 eV."], "members": [{"member": "Ag", "note": "Its flat form's atoms differ in height by 1.1 Å, so that form isn't a level layer.", "r²SCAN+rVV10": 1.52, "PBEsol": 1.26, "rev-vdW-DF2": 1.35}, {"member": "Al", "note": "In rev-vdW-DF2 its lone adatom is another, from a wider search. In PBEsol a structure is from another search. The surface reacts, and a lower structure may well have been missed.", "r²SCAN+rVV10": 1.24, "PBEsol": 1.23, "rev-vdW-DF2": 1.06}, {"member": "Au", "note": "The surface reacts, and a lower structure may well have been missed.", "r²SCAN+rVV10": 0.97, "PBEsol": 0.82, "rev-vdW-DF2": 0.81}, {"member": "Co", "note": "The surface reacts, and a lower structure may well have been missed.", "r²SCAN+rVV10": 1.21, "PBEsol": 0.81, "rev-vdW-DF2": 1.08}, {"member": "Cu", "note": "Its flat form's atoms differ in height by 1.3 Å, so that form isn't a level layer. A reacted structure lies 0.6 eV lower in r²SCAN+rVV10. Its own record lists doubts.", "r²SCAN+rVV10": 1.49, "PBEsol": 1.26, "rev-vdW-DF2": 1.37}, {"member": "Fe", "note": "The surface reacts, and a lower structure may well have been missed.", "r²SCAN+rVV10": 1.58, "PBEsol": 1.19, "rev-vdW-DF2": 1.44}, {"member": "Ir", "note": "The surface reacts, and a lower structure may well have been missed.", "r²SCAN+rVV10": 1.01, "PBEsol": 0.75, "rev-vdW-DF2": 1.0}, {"member": "Mg", "note": "Its own record lists doubts.", "r²SCAN+rVV10": 1.28, "PBEsol": 0.99, "rev-vdW-DF2": 0.97}, {"member": "Mo", "note": "The surface reacts, and a lower structure may well have been missed.", "r²SCAN+rVV10": 2.23, "PBEsol": 1.92, "rev-vdW-DF2": 2.12}, {"member": "Nb", "note": "The surface reacts, and a lower structure may well have been missed.", "r²SCAN+rVV10": 1.47, "PBEsol": 1.27, "rev-vdW-DF2": 1.49}, {"member": "Ni", "note": "The surface reacts, and a lower structure may well have been missed.", "r²SCAN+rVV10": 0.8, "PBEsol": 0.45, "rev-vdW-DF2": 0.75}, {"member": "Pd", "note": "The surface reacts, and a lower structure may well have been missed.", "r²SCAN+rVV10": 0.35, "PBEsol": 0.1, "rev-vdW-DF2": 0.36}, {"member": "Pt", "note": "The surface reacts, and a lower structure may well have been missed.", "r²SCAN+rVV10": 0.38, "PBEsol": 0.19, "rev-vdW-DF2": 0.33}, {"member": "Re", "note": "The surface reacts, and a lower structure may well have been missed.", "r²SCAN+rVV10": 2.37, "PBEsol": 2.03, "rev-vdW-DF2": 2.31}, {"member": "Rh", "note": "In rev-vdW-DF2 its lone adatom is another, from a wider search. The surface reacts, and a lower structure may well have been missed.", "r²SCAN+rVV10": 0.44, "PBEsol": 0.29, "rev-vdW-DF2": 0.45}, {"member": "Ru", "note": "The cluster that the energies use lies wholly beneath the slab's top layer, so they say nothing of how the metal binds to this surface or wets it. The surface reacts, and a lower structure may well have been missed.", "r²SCAN+rVV10": 1.27, "PBEsol": 0.92, "rev-vdW-DF2": 1.34}, {"member": "Ta", "note": "The surface reacts, and a lower structure may well have been missed.", "r²SCAN+rVV10": 1.86, "PBEsol": 1.63, "rev-vdW-DF2": 1.82}, {"member": "Ti", "note": "The surface reacts, and a lower structure may well have been missed.", "r²SCAN+rVV10": 0.66, "PBEsol": 0.45, "rev-vdW-DF2": 0.67}, {"member": "W", "note": "The surface reacts, and a lower structure may well have been missed.", "r²SCAN+rVV10": 2.61, "PBEsol": 2.29, "rev-vdW-DF2": 2.44}, {"member": "Zn", "note": "Its own record lists doubts.", "r²SCAN+rVV10": 1.22, "PBEsol": 1.02, "rev-vdW-DF2": 0.85}], "agreement": {"margin": 0.04, "all methods": {"on_each_member's_sign": {"agree": 20, "disagree": 0}, "on_each_pair's_order": {"agree": 162, "disagree": 11, "too_close_to_tell": 17}}, "PBEsol against r²SCAN+rVV10": {"on_each_member's_sign": {"agree": 20, "disagree": 0}, "on_each_pair's_order": {"agree": 168, "disagree": 4, "too_close_to_tell": 18}, "mean_difference": -0.255, "mean_absolute_difference_as_percent_of_the_mean_size": 19.6, "mean_absolute_difference_in_changes_between_members_as_percent_of_their_mean_size": 14.7}, "rev-vdW-DF2 against r²SCAN+rVV10": {"on_each_member's_sign": {"agree": 20, "disagree": 0}, "on_each_pair's_order": {"agree": 172, "disagree": 4, "too_close_to_tell": 14}, "mean_difference": -0.0975, "mean_absolute_difference_as_percent_of_the_mean_size": 8.4, "mean_absolute_difference_in_changes_between_members_as_percent_of_their_mean_size": 17.3}}}]}